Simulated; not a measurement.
{"series": "Wet etching by water, helped by ethylenediamine, with 3 further water molecules: Si–NH₂, with NH₂ or OH on the centre", "what_changes": "the number of OH groups on the centre", "about": "These values are gathered from the members' own records, and the series may have further members that aren't given here. A pair of members is compared in the methods that have both. The methods disagree on it if two put it in opposite orders, each by more than any stated margin, and it's otherwise too close to tell if one is within that margin. Signs are counted likewise. A percentage is null where the mean size is within the margin. Agreement between methods doesn't show that they're right.", "quantities": [{"quantity": "the free-energy barrier at 25 °C, in kJ/mol, as the largest rise from the separate reactants, their complex or an intermediate", "methods_and_checks": ["Each cluster is a free molecule, whose name gives the bond that breaks after a dash, or as atoms 1 and 2 of its SMILES, and one step's rate isn't a film's etch rate. The functionals' values are def2-TZVPD single points by PySCF 2.15.1, in SMD water unless another continuum is named, on B3LYP-D4's structures, which a learned potential proposed, and with B3LYP-D4's vibrations. Any CCSD(T) is Psi4 1.11's DLPNO, with MP2's correction to the basis limit and ωB97M-V's solvation. The separate reactants are the cluster alone, and the etchant with its waters, each at 1 mol/L but for water, which is pure. Every method's barrier is along the path whose top is the lowest found by ωB97M-V, though it may start from a minimum beside that path, and every method's highest free energy is on that same path, which needn't be the lowest by the other methods. These calculations missed their check against measurements. ωB97M-V's barriers are 13 kJ/mol (17%) off on average for molecules in water, and order 49 of 53 clearly different pairs rightly, but its differences are about as far off as the measured ones are large. Against films' etch rates it's 27 kJ/mol (30%) off for Si, Ge and their compounds, and 44 (54%) too low for metals' oxides. It orders only 24 of 35 clear pairs of films rightly, and wrongly makes nitride faster than silica in dilute HF, and Ge slower than Si in H₂O₂.", "Water's own path also runs in such a bath, so a barrier above water's doesn't mean that this etchant slows the step."], "members": [{"member": "Si(NH₂)₃–NH₂", "note": "Associative.", "ωB97M-V": 60.8, "PBE0-D3(BJ)": 51.0, "r²SCAN-D4": 45.7, "LC-ωPBE-D3(BJ)": 58.4, "ωB97M-V in C-PCM": 68.0}, {"member": "Si(OH)₃–NH₂", "note": "Associative.", "ωB97M-V": 42.0, "PBE0-D3(BJ)": 41.9, "r²SCAN-D4": 34.8, "LC-ωPBE-D3(BJ)": 41.5, "ωB97M-V in C-PCM": 42.3}], "agreement": {"margin": 4.0, "all methods": {"on_each_member's_sign": {"agree": 2, "disagree": 0}, "on_each_pair's_order": {"agree": 1, "disagree": 0}}, "PBE0-D3(BJ) against ωB97M-V": {"on_each_member's_sign": {"agree": 2, "disagree": 0}, "on_each_pair's_order": {"agree": 1, "disagree": 0}, "mean_difference": -4.95, "mean_absolute_difference_as_percent_of_the_mean_size": 9.6, "mean_absolute_difference_in_changes_between_members_as_percent_of_their_mean_size": 51.6}, "r²SCAN-D4 against ωB97M-V": {"on_each_member's_sign": {"agree": 2, "disagree": 0}, "on_each_pair's_order": {"agree": 1, "disagree": 0}, "mean_difference": -11.1, "mean_absolute_difference_as_percent_of_the_mean_size": 21.7, "mean_absolute_difference_in_changes_between_members_as_percent_of_their_mean_size": 42.0}, "LC-ωPBE-D3(BJ) against ωB97M-V": {"on_each_member's_sign": {"agree": 2, "disagree": 0}, "on_each_pair's_order": {"agree": 1, "disagree": 0}, "mean_difference": -1.45, "mean_absolute_difference_as_percent_of_the_mean_size": 2.8, "mean_absolute_difference_in_changes_between_members_as_percent_of_their_mean_size": 10.1}, "ωB97M-V in C-PCM against ωB97M-V": {"on_each_member's_sign": {"agree": 2, "disagree": 0}, "on_each_pair's_order": {"agree": 1, "disagree": 0}, "mean_difference": 3.75, "mean_absolute_difference_as_percent_of_the_mean_size": 7.3, "mean_absolute_difference_in_changes_between_members_as_percent_of_their_mean_size": 36.7}}}, {"quantity": "the path's highest free energy above the separate reactants at 25 °C, in kJ/mol", "methods_and_checks": ["Each cluster is a free molecule, whose name gives the bond that breaks after a dash, or as atoms 1 and 2 of its SMILES, and one step's rate isn't a film's etch rate. The functionals' values are def2-TZVPD single points by PySCF 2.15.1, in SMD water unless another continuum is named, on B3LYP-D4's structures, which a learned potential proposed, and with B3LYP-D4's vibrations. Any CCSD(T) is Psi4 1.11's DLPNO, with MP2's correction to the basis limit and ωB97M-V's solvation. The separate reactants are the cluster alone, and the etchant with its waters, each at 1 mol/L but for water, which is pure. Every method's barrier is along the path whose top is the lowest found by ωB97M-V, though it may start from a minimum beside that path, and every method's highest free energy is on that same path, which needn't be the lowest by the other methods. These calculations missed their check against measurements. ωB97M-V's barriers are 13 kJ/mol (17%) off on average for molecules in water, and order 49 of 53 clearly different pairs rightly, but its differences are about as far off as the measured ones are large. Against films' etch rates it's 27 kJ/mol (30%) off for Si, Ge and their compounds, and 44 (54%) too low for metals' oxides. It orders only 24 of 35 clear pairs of films rightly, and wrongly makes nitride faster than silica in dilute HF, and Ge slower than Si in H₂O₂.", "Water's own path also runs in such a bath, so a barrier above water's doesn't mean that this etchant slows the step."], "members": [{"member": "Si(NH₂)₃–NH₂", "ωB97M-V": 60.8, "PBE0-D3(BJ)": 51.0, "r²SCAN-D4": 45.7, "LC-ωPBE-D3(BJ)": 58.4, "ωB97M-V in C-PCM": 68.0}, {"member": "Si(OH)₃–NH₂", "ωB97M-V": 42.0, "PBE0-D3(BJ)": 39.3, "r²SCAN-D4": 29.6, "LC-ωPBE-D3(BJ)": 41.5, "ωB97M-V in C-PCM": 42.3}], "agreement": {"margin": 4.0, "all methods": {"on_each_member's_sign": {"agree": 2, "disagree": 0}, "on_each_pair's_order": {"agree": 1, "disagree": 0}}, "PBE0-D3(BJ) against ωB97M-V": {"on_each_member's_sign": {"agree": 2, "disagree": 0}, "on_each_pair's_order": {"agree": 1, "disagree": 0}, "mean_difference": -6.25, "mean_absolute_difference_as_percent_of_the_mean_size": 12.2, "mean_absolute_difference_in_changes_between_members_as_percent_of_their_mean_size": 37.8}, "r²SCAN-D4 against ωB97M-V": {"on_each_member's_sign": {"agree": 2, "disagree": 0}, "on_each_pair's_order": {"agree": 1, "disagree": 0}, "mean_difference": -13.7, "mean_absolute_difference_as_percent_of_the_mean_size": 26.8, "mean_absolute_difference_in_changes_between_members_as_percent_of_their_mean_size": 14.4}, "LC-ωPBE-D3(BJ) against ωB97M-V": {"on_each_member's_sign": {"agree": 2, "disagree": 0}, "on_each_pair's_order": {"agree": 1, "disagree": 0}, "mean_difference": -1.45, "mean_absolute_difference_as_percent_of_the_mean_size": 2.8, "mean_absolute_difference_in_changes_between_members_as_percent_of_their_mean_size": 10.1}, "ωB97M-V in C-PCM against ωB97M-V": {"on_each_member's_sign": {"agree": 2, "disagree": 0}, "on_each_pair's_order": {"agree": 1, "disagree": 0}, "mean_difference": 3.75, "mean_absolute_difference_as_percent_of_the_mean_size": 7.3, "mean_absolute_difference_in_changes_between_members_as_percent_of_their_mean_size": 36.7}}}]}